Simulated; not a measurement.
{"subject": "Diffusion of the Si vacancy along the Σ5 (310)[001] symmetric tilt boundary of NiSi2 (fluorite)", "series": ["Vacancies, alone or with a guest, diffusing along the Σ5 (310)[001] symmetric tilt boundary of NiSi2 (fluorite), in which the moving element changes", "Diffusion of the Si vacancy along grain boundaries of NiSi2 (fluorite), in which the boundary changes"], "method": "Plane-wave PAW r²SCAN, at a cutoff of 480 eV, with no spin–orbit coupling, zero-point energy, tunnelling or entropy. The periodic cell has 168 sites and one defect, 10.1 Å from its images. Its size is fixed, as are the atoms at its second boundary, 12.3 Å away. The perfect crystal's cell has 96 sites, and meshes that are about as dense. A learned potential proposed the defect's forms and the hops between them, some of several atoms at once, within about 4.5 Å of the boundary. An optimiser of ours then relaxed on r²SCAN's forces the forms that might be lowest, and the forms and saddles of the lowest routes, aiming at 0.03 eV/Å, on 4 k-points and with a Gaussian smearing of 0.25 eV. Those runs had no spin. Hops in which atoms pass from site to site in a ring round the cell, or that take an antisite about half its width from the rest of the defect, were left out. Each relaxed hop was traced from end to end, in steps that move no atom by more than about 1 Å, so a short one may have no points but its ends and its top. No frequencies were calculated. Each energy is a single point on 28 k-points, with a search for lower electronic states, extrapolated from a smearing of 0.15 eV. There the program solves a few k-points and interpolates to the rest, and the search's trials take a coarser mesh. The other methods are such single points on r²SCAN's deciding structures, on 28 k-points, scaled to their own volume of NiSi2: PBEsol (360 eV, lengths × 1.0007) and RPBE (360 eV, lengths × 1.0174). Lengths, charges and moments are r²SCAN's. A route is a chain of hops that carries the defect on without end, at least partly along the named direction, and its migration barrier is its highest point over that defect's lowest form. Either element could hop into the vacancy, making antisites near it (up to three in the search's starts), so the defect is any such group that lacks one Si atom, and it travels whole. Routes that need a second vacancy are left out. The clean boundary has the crystal's composition, and a strongly bound defect may mean that a real one doesn't. Each migration barrier counts from the lowest state in its own cell, so where the boundary binds the mover it can have a higher one than the crystal and still carry more.", "known_errors": "In random cases without a gap, a second search, twice as hard and on another potential, changed the easiest direction's value by 0.03 eV on average (2% of the mean value), and by over 0.1 eV in 4 of 32, and the other direction's by 0.02 eV on average (1% of the mean value), and by over 0.1 eV in 3 of 32. In tests, mostly of metals' grain boundaries, a new search in a cell of about twice the area changed the easiest direction's value by 0.15 eV on average (8% of the mean value), and by over 0.1 eV in 7 of 12, and the other direction's by 0.13 eV on average (6% of the mean value), and by over 0.1 eV in 3 of 11. One ordered boundary or interface at 0 K isn't a real one, which is more disordered and has many routes. ", "lab_check": "Too few measurements could be compared to pass or fail our migration barriers in conducting compounds. The mean error of r²SCAN was 1.56 eV for 3 loosely measured activation energies of guests in films of TiN (205% of their size, with all of ours too high). Such measurements disagree widely, and a film may have open gaps between its grains.", "clean_boundary": {"method": "r²SCAN", "crystal": "fluorite", "sigma": 5, "disorientation_deg": 36.87, "energy_J_m2": 0.841, "excess_volume_A": 0.36, "roomiest_hole_radius_A": 2.58, "roomiest_hole_radius_in_the_bulk_A": 2.33, "repeat_in_coincidence_cells": 1, "found_by": "A search of 4,698 trials on interatomic potentials, ranked by the learned PET-MAD, varied the grains' slide, the boundary's number of atoms and its repeat, at the crystal's composition. r²SCAN relaxed the lowest candidates, and this is the lowest of those that ended soundly, or the simplest that ties with it."}, "in_the_perfect_crystal": [{"defect": "the Si vacancy", "searched": {"PET-MAD": {"starts": 70, "forms": 37, "paths": 24}, "r²SCAN": {"forms": 8, "paths": 1, "further_tops_looked_at": 1}}, "forms": [{"form": "A", "emptiest_Si_site_before_it_was_emptied": {"neighbours_A": {"Ni": [2.33, 2.33, 2.33, 2.33], "Si": [2.69, 2.69, 2.69, 2.69, 2.69, 2.69]}, "next_atom_beyond_those_A": 3.81, "Voronoi_volume_A3": 14.0}, "nearest_atom_to_that_site_now_A": 2.43, "over_the_lowest_form_eV": {"r²SCAN": 0.0}}, {"form": "B", "antisites": ["Ni on Si, 2.3 Å from the empty site"], "element_of_the_empty_site": "Ni", "emptiest_Ni_site_before_it_was_emptied": {"neighbours_A": {"Si": [2.33, 2.33, 2.33, 2.33, 2.33, 2.33, 2.33, 2.33]}, "next_atom_beyond_those_A": 3.81, "Voronoi_volume_A3": 11.0}, "nearest_atom_to_that_site_now_A": 2.1, "over_the_lowest_form_eV": {"r²SCAN": 0.95}}, {"form": "C", "antisites": ["Ni on Si, 4.7 Å from the empty site", "Si on Ni, 2.3 Å from the empty site"], "element_of_the_empty_site": "Si", "emptiest_Si_site_before_it_was_emptied": {"neighbours_A": {"Ni": [2.33, 2.33, 2.33, 2.33], "Si": [2.69, 2.69, 2.69, 2.69, 2.69, 2.69]}, "next_atom_beyond_those_A": 3.81, "Voronoi_volume_A3": 14.0}, "nearest_atom_to_that_site_now_A": 2.1, "over_the_lowest_form_eV": {"r²SCAN": 1.11}}, {"form": "D", "antisites": ["Ni on Si, 3.8 Å from the empty site", "Si on Ni, 2.3 Å from the empty site"], "element_of_the_empty_site": "Si", "emptiest_Si_site_before_it_was_emptied": {"neighbours_A": {"Ni": [2.33, 2.33, 2.33, 2.33], "Si": [2.69, 2.69, 2.69, 2.69, 2.69, 2.69]}, "next_atom_beyond_those_A": 3.81, "Voronoi_volume_A3": 14.0}, "nearest_atom_to_that_site_now_A": 2.18, "over_the_lowest_form_eV": {"r²SCAN": 1.43}}, {"form": "E", "antisites": ["Ni on Si, 4.5 Å from the empty site"], "element_of_the_empty_site": "Ni", "emptiest_Ni_site_before_it_was_emptied": {"neighbours_A": {"Si": [2.33, 2.33, 2.33, 2.33, 2.33, 2.33, 2.33, 2.33]}, "next_atom_beyond_those_A": 3.81, "Voronoi_volume_A3": 11.0}, "nearest_atom_to_that_site_now_A": 2.18, "over_the_lowest_form_eV": {"r²SCAN": 1.55}}, {"form": "F", "antisites": ["Ni on Si, 2.7 Å from the empty site", "Si on Ni, 2.3 Å from the empty site"], "element_of_the_empty_site": "Si", "emptiest_Si_site_before_it_was_emptied": {"neighbours_A": {"Ni": [2.33, 2.33, 2.33, 2.33], "Si": [2.69, 2.69, 2.69, 2.69, 2.69, 2.69]}, "next_atom_beyond_those_A": 3.81, "Voronoi_volume_A3": 14.0}, "nearest_atom_to_that_site_now_A": 1.91, "over_the_lowest_form_eV": {"r²SCAN": 1.82}}, {"form": "G", "antisites": ["Ni on Si, 4.7 Å from the empty site", "Si on Ni, 2.3 Å from the empty site"], "element_of_the_empty_site": "Si", "emptiest_Si_site_before_it_was_emptied": {"neighbours_A": {"Ni": [2.33, 2.33, 2.33, 2.33], "Si": [2.69, 2.69, 2.69, 2.69, 2.69, 2.69]}, "next_atom_beyond_those_A": 3.81, "Voronoi_volume_A3": 14.0}, "nearest_atom_to_that_site_now_A": 2.2, "over_the_lowest_form_eV": {"r²SCAN": 1.86}}, {"form": "H", "antisites": ["Ni on Si, 4.7 Å from the empty site", "Si on Ni, 4.5 Å from the empty site"], "element_of_the_empty_site": "Si", "emptiest_Si_site_before_it_was_emptied": {"neighbours_A": {"Ni": [2.33, 2.33, 2.33, 2.33], "Si": [2.69, 2.69, 2.69, 2.69, 2.69, 2.69]}, "next_atom_beyond_those_A": 3.81, "Voronoi_volume_A3": 14.0}, "nearest_atom_to_that_site_now_A": 2.42, "over_the_lowest_form_eV": {"r²SCAN": 1.96}}], "main_hops": [{"hop": 1, "between_forms": ["A", "A"], "atoms_that_move_A": [["Si", 2.5]], "Si_at_the_top": {"neighbours_A": {"Ni": [2.12, 2.12]}, "next_atom_beyond_those_A": 2.82, "Voronoi_volume_A3": 17.5, "Bader_charge_e": 0.7}, "top_over_its_two_ends_eV": {"r²SCAN": [1.38, 1.38]}, "top_over_the_lowest_form_eV": {"r²SCAN": 1.38}}], "lowest_route_in_any_direction": {"hops_in_a_repeat": 2, "repeat_A": 3.8, "highest_hop": 1, "migration_barrier_eV": {"r²SCAN": 1.38, "PBEsol": 1.25, "RPBE": 1.2}}}], "at_the_boundary": [{"defect": "the Si vacancy", "searched": {"PET-MAD": {"starts": 802, "forms": 300, "paths": 1174}, "r²SCAN": {"forms": 18, "paths": 8, "further_tops_looked_at": 19}}, "forms": [{"form": "A", "antisites": ["Ni on Si, 4.7 Å from the empty site", "Si on Ni, 3.8 Å from the empty site"], "atoms_between_sites": ["Si"], "element_of_the_empty_site": "Si", "emptiest_Si_site_before_it_was_emptied": {"height_A": 0.97, "neighbours_A": {"Ni": [2.32, 2.33, 2.34], "Si": [2.41, 2.52, 2.63, 2.64, 2.76, 2.89]}, "next_atom_beyond_those_A": 3.64, "Voronoi_volume_A3": 14.8}, "nearest_atom_to_that_site_now_A": 1.67, "host_atoms_well_off_their_sites": 1, "over_the_lowest_form_eV": {"r²SCAN": 0.0}}, {"form": "B", "antisites": ["Ni on Si, 3.5 Å from the empty site", "Si on Ni, 2.4 Å from the empty site"], "element_of_the_empty_site": "Si", "emptiest_Si_site_before_it_was_emptied": {"height_A": 0.88, "neighbours_A": {"Ni": [2.35, 2.38, 2.38, 2.45], "Si": [2.37, 2.52, 2.75, 2.89, 3.02]}, "next_atom_beyond_those_A": 3.46, "Voronoi_volume_A3": 14.8}, "nearest_atom_to_that_site_now_A": 2.0, "over_the_lowest_form_eV": {"r²SCAN": 0.05}}, {"form": "C", "emptiest_Si_site_before_it_was_emptied": {"height_A": 1.16, "neighbours_A": {"Ni": [2.29, 2.35, 2.35], "Si": [2.47, 2.52, 2.66, 2.71]}, "next_atom_beyond_those_A": 2.92, "Voronoi_volume_A3": 16.0}, "nearest_atom_to_that_site_now_A": 2.32, "over_the_lowest_form_eV": {"r²SCAN": 0.05}}, {"form": "D", "emptiest_Si_site_before_it_was_emptied": {"height_A": 1.16, "neighbours_A": {"Ni": [2.29, 2.35, 2.35], "Si": [2.47, 2.52, 2.66, 2.71]}, "next_atom_beyond_those_A": 2.92, "Voronoi_volume_A3": 16.0}, "nearest_atom_to_that_site_now_A": 2.29, "host_atoms_well_off_their_sites": 1, "over_the_lowest_form_eV": {"r²SCAN": 0.07}}, {"form": "E", "emptiest_Si_site_before_it_was_emptied": {"height_A": 2.14, "neighbours_A": {"Ni": [2.26, 2.27, 2.28], "Si": [2.37, 2.61, 2.66, 2.66, 2.72, 2.73]}, "next_atom_beyond_those_A": 3.46, "Voronoi_volume_A3": 14.0}, "nearest_atom_to_that_site_now_A": 2.14, "over_the_lowest_form_eV": {"r²SCAN": 0.15}}, {"form": "F", "antisites": ["Ni on Si, 3.7 Å from the empty site"], "element_of_the_empty_site": "Ni", "emptiest_Ni_site_before_it_was_emptied": {"height_A": 0.18, "neighbours_A": {"Si": [2.25, 2.34, 2.38, 2.46, 2.49, 2.9], "Ni": [2.43, 2.51, 2.72]}, "next_atom_beyond_those_A": 3.46, "Voronoi_volume_A3": 13.3}, "nearest_atom_to_that_site_now_A": 2.18, "over_the_lowest_form_eV": {"r²SCAN": 0.15}}, {"form": "G", "antisites": ["Ni on Si, 3.7 Å from the empty site", "Si on Ni, 2.3 Å from the empty site"], "element_of_the_empty_site": "Si", "emptiest_Si_site_before_it_was_emptied": {"height_A": 1.1, "neighbours_A": {"Ni": [2.34, 2.35, 2.39, 2.42], "Si": [2.47, 2.53, 2.78, 2.92]}, "next_atom_beyond_those_A": 3.05, "Voronoi_volume_A3": 15.5}, "nearest_atom_to_that_site_now_A": 2.3, "over_the_lowest_form_eV": {"r²SCAN": 0.18}}, {"form": "H", "antisites": ["Ni on Si, 4.7 Å from the empty site", "Si on Ni, 3.7 Å from the empty site"], "element_of_the_empty_site": "Si", "emptiest_Si_site_before_it_was_emptied": {"height_A": 1.16, "neighbours_A": {"Ni": [2.29, 2.35, 2.35], "Si": [2.47, 2.52, 2.66, 2.71]}, "next_atom_beyond_those_A": 2.92, "Voronoi_volume_A3": 16.0}, "nearest_atom_to_that_site_now_A": 2.28, "over_the_lowest_form_eV": {"r²SCAN": 0.19}}, {"form": "I", "antisites": ["Ni on Si, 4.7 Å from the empty site", "Si on Ni, 2.5 Å from the empty site"], "element_of_the_empty_site": "Si", "emptiest_Si_site_before_it_was_emptied": {"height_A": 2.48, "neighbours_A": {"Ni": [2.33, 2.41, 2.42, 2.43, 2.46], "Si": [2.62, 2.67, 2.73, 2.78, 2.83]}, "next_atom_beyond_those_A": 3.51, "Voronoi_volume_A3": 14.2}, "nearest_atom_to_that_site_now_A": 2.36, "over_the_lowest_form_eV": {"r²SCAN": 0.23}}, {"form": "J", "emptiest_Si_site_before_it_was_emptied": {"height_A": 0.09, "neighbours_A": {"Ni": [2.19], "Si": [2.37, 2.38, 2.41, 2.48]}, "next_atom_beyond_those_A": 3.05, "Voronoi_volume_A3": 16.1}, "nearest_atom_to_that_site_now_A": 2.01, "host_atoms_well_off_their_sites": 1, "over_the_lowest_form_eV": {"r²SCAN": 0.29}}, {"form": "K", "emptiest_Si_site_before_it_was_emptied": {"height_A": 0.09, "neighbours_A": {"Ni": [2.19], "Si": [2.37, 2.38, 2.41, 2.48]}, "next_atom_beyond_those_A": 3.05, "Voronoi_volume_A3": 16.1}, "nearest_atom_to_that_site_now_A": 2.09, "over_the_lowest_form_eV": {"r²SCAN": 0.31}}, {"form": "L", "emptiest_Si_site_before_it_was_emptied": {"height_A": 0.97, "neighbours_A": {"Ni": [2.32, 2.33, 2.34], "Si": [2.41, 2.52, 2.63, 2.64, 2.76, 2.89]}, "next_atom_beyond_those_A": 3.64, "Voronoi_volume_A3": 14.8}, "nearest_atom_to_that_site_now_A": 1.71, "host_atoms_well_off_their_sites": 2, "over_the_lowest_form_eV": {"r²SCAN": 0.36}}, {"form": "M", "emptiest_Si_site_before_it_was_emptied": {"height_A": 2.64, "neighbours_A": {"Ni": [2.4, 2.41, 2.43, 2.45], "Si": [2.63, 2.71, 2.72, 2.76, 2.83]}, "next_atom_beyond_those_A": 3.21, "Voronoi_volume_A3": 16.0}, "nearest_atom_to_that_site_now_A": 2.49, "over_the_lowest_form_eV": {"r²SCAN": 0.37}}, {"form": "N", "emptiest_Si_site_before_it_was_emptied": {"height_A": 2.63, "neighbours_A": {"Ni": [2.38, 2.39, 2.42, 2.43], "Si": [2.63, 2.71, 2.72, 2.76, 2.83]}, "next_atom_beyond_those_A": 3.25, "Voronoi_volume_A3": 15.8}, "nearest_atom_to_that_site_now_A": 2.52, "over_the_lowest_form_eV": {"r²SCAN": 0.39}}, {"form": "O", "emptiest_Si_site_before_it_was_emptied": {"height_A": 0.2, "neighbours_A": {"Ni": [2.25, 2.37, 2.49, 2.56, 2.9], "Si": [2.37, 2.52, 2.63, 2.65]}, "next_atom_beyond_those_A": 3.51, "Voronoi_volume_A3": 14.0}, "nearest_atom_to_that_site_now_A": 1.69, "host_atoms_well_off_their_sites": 1, "over_the_lowest_form_eV": {"r²SCAN": 0.4}}], "main_hops": [{"hop": 1, "between_forms": ["L", "K"], "atoms_that_move_A": [["Si", 1.5], ["Ni", 1.33]], "Si_at_the_top": {"height_A": 0.29, "neighbours_A": {"Ni": [2.35], "Si": [2.37, 2.41]}, "next_atom_beyond_those_A": 2.82, "Voronoi_volume_A3": 18.1, "Bader_charge_e": 0.2}, "top_over_its_two_ends_eV": {"r²SCAN": [0.3, 0.35]}, "top_over_the_lowest_form_eV": {"r²SCAN": 0.66}}, {"hop": 2, "between_forms": ["L", "O"], "atoms_that_move_A": [["Si", 2.05], ["Si", 0.95]], "Si_at_the_top": {"height_A": 0.4, "neighbours_A": {"Ni": [2.17, 2.18, 2.38], "Si": [2.54, 2.69]}, "next_atom_beyond_those_A": 2.93, "Voronoi_volume_A3": 15.8, "Bader_charge_e": 0.43}, "top_over_its_two_ends_eV": {"r²SCAN": [0.38, 0.34]}, "top_over_the_lowest_form_eV": {"r²SCAN": 0.73}}, {"hop": 3, "between_forms": ["D", "O"], "atoms_that_move_A": [["Si", 2.23], ["Ni", 1.04], ["Ni", 0.94]], "Si_at_the_top": {"height_A": 0.51, "neighbours_A": {"Ni": [2.32, 2.46], "Si": [2.36, 2.6]}, "next_atom_beyond_those_A": 2.95, "Voronoi_volume_A3": 17.7, "Bader_charge_e": 0.3}, "top_over_its_two_ends_eV": {"r²SCAN": [0.76, 0.43]}, "top_over_the_lowest_form_eV": {"r²SCAN": 0.83}}, {"hop": 4, "between_forms": ["D", "J"], "atoms_that_move_A": [["Si", 2.77]], "Si_at_the_top": {"height_A": 0.06, "neighbours_A": {"Ni": [2.16, 2.73], "Si": [2.3, 2.48, 2.71, 2.74, 2.89]}, "next_atom_beyond_those_A": 3.29, "Voronoi_volume_A3": 17.0, "Bader_charge_e": 0.22}, "top_over_its_two_ends_eV": {"r²SCAN": [0.84, 0.61]}, "top_over_the_lowest_form_eV": {"r²SCAN": 0.91}}, {"hop": 5, "between_forms": ["K", "M"], "atoms_that_move_A": [["Si", 3.08]], "Si_at_the_top": {"height_A": 0.96, "neighbours_A": {"Ni": [2.15, 2.26], "Si": [2.34]}, "next_atom_beyond_those_A": 2.95, "Voronoi_volume_A3": 19.0, "Bader_charge_e": 0.39}, "top_over_its_two_ends_eV": {"r²SCAN": [0.69, 0.62]}, "top_over_the_lowest_form_eV": {"r²SCAN": 0.99}}, {"hop": 6, "between_forms": ["N", "M"], "atoms_that_move_A": [["Si", 2.41]], "Si_at_the_top": {"height_A": 2.32, "neighbours_A": {"Ni": [2.25, 2.29]}, "next_atom_beyond_those_A": 2.83, "Voronoi_volume_A3": 20.9, "Bader_charge_e": 0.44}, "top_over_its_two_ends_eV": {"r²SCAN": [0.66, 0.68]}, "top_over_the_lowest_form_eV": {"r²SCAN": 1.05}}, {"hop": 7, "between_forms": ["N", "K"], "atoms_that_move_A": [["Si", 3.09]], "Si_at_the_top": {"height_A": 1.12, "neighbours_A": {"Ni": [2.14, 2.2], "Si": [2.36]}, "next_atom_beyond_those_A": 2.86, "Voronoi_volume_A3": 18.5, "Bader_charge_e": 0.47}, "top_over_its_two_ends_eV": {"r²SCAN": [0.67, 0.76]}, "top_over_the_lowest_form_eV": {"r²SCAN": 1.06}}], "lowest_route_along_[001]": {"hops_in_a_repeat": 3, "repeat_A": {"[001]": 5.39, "[1-30]": 0.0}, "highest_hop": 7, "migration_barrier_eV": {"r²SCAN": 1.06, "PBEsol": 1.2, "RPBE": 0.98}}, "lowest_route_along_[1-30]": {"hops_in_a_repeat": 5, "repeat_A": {"[001]": 0.0, "[1-30]": 8.52}, "highest_hop": 4, "migration_barrier_eV": {"r²SCAN": 0.91, "PBEsol": 0.96, "RPBE": 0.76}}}], "result": {"in the perfect crystal": {"migration_barrier_eV": {"r²SCAN": 1.38, "PBEsol": 1.25, "RPBE": 1.2}}, "along [001]": {"migration_barrier_eV": {"r²SCAN": 1.06, "PBEsol": 1.2, "RPBE": 0.98}}, "along [1-30]": {"migration_barrier_eV": {"r²SCAN": 0.91, "PBEsol": 0.96, "RPBE": 0.76}}, "easiest_direction_less_the_perfect_crystal_eV": {"r²SCAN": -0.48, "PBEsol": -0.28, "RPBE": -0.44}, "with_the_segregation_energy_counted": {"about": "That difference plus the segregation energy is the change in the activation energy of the flux that this defect carries, while it's dilute and in equilibrium with the perfect crystal. A strongly bound one soon fills its sites, and then gains less. Another defect may carry more."}, "log10_rates": {"about": "The common logarithm of (kT/h) exp(−E/kT), per second, with that migration barrier as E. The prefactor is assumed, and entropies and correlation are left out, so it may be off by a few powers of ten. It's for a defect that is already there.", "at_100_C": {"easiest direction": {"r²SCAN": 0.6, "PBEsol": -0.1, "RPBE": 2.6, "spread": 2.7}, "perfect crystal": {"r²SCAN": -5.7, "PBEsol": -4.0, "RPBE": -3.3, "spread": 2.4}}, "at_400_C": {"easiest direction": {"r²SCAN": 6.3, "PBEsol": 6.0, "RPBE": 7.5, "spread": 1.5}, "perfect crystal": {"r²SCAN": 2.8, "PBEsol": 3.8, "RPBE": 4.2, "spread": 1.4}}}}, "structures": {"of": "the Si vacancy, at the boundary, relaxed in r²SCAN", "cell_A": [[5.3861, 8.5162, 0.0], [-5.3861, 8.5162, 0.0], [0.0, 0.0, 24.5604]], "boundary_at_z_A": 12.28, "symbols": "Ni Ni Ni Ni Ni Ni Ni Ni Ni Ni Si Si Si Si Si Si Si Si Si Si Si Si Si Si Si Si Ni Ni Ni Ni Ni Ni Ni Ni Ni Ni Ni Ni Ni Ni Ni Ni Ni Ni Ni Ni Ni Ni Ni Ni Ni Ni Ni Ni Ni Ni Ni Ni Ni Ni Ni Ni Ni Ni Ni Ni Ni Ni Ni Ni Ni Ni Si Si Si Si Si Si Si Si Si Si Si Si Si Si Si Si Si Si Si Si Si Si Si Si Si Si Si Si Si Si Si Si Si Si Si Si Si Si Si Si Si Si Si Si Si Si Si Si Si Si Si Si Si Si Si Si Si Si Si Si Si Si Si Si Si Si Si Si Si Si Si Si Si Si Si Si Si Si Si Si Si Si Si Si Si Si Si Si Si Si Si Si Si Si Si", "lowest_form_A": [[2.83, 5.17, 0.98], [0.07, 2.16, 1.95], [5.24, 6.17, 22.59], [2.83, 0.36, 23.68], [1.24, 7.05, 24.38], [2.83, 13.69, 0.98], [0.07, 10.68, 1.95], [5.24, 14.68, 22.59], [2.83, 8.87, 23.68], [1.24, 15.56, 24.38], [1.49, 0.48, 1.1], [3.96, 0.62, 1.16], [1.39, 1.93, 22.72], [4.0, 2.03, 22.74], [3.91, 4.52, 23.6], [1.41, 4.79, 23.68], [4.14, 7.03, 24.36], [0.13, 2.95, 24.47], [1.49, 9.0, 1.1], [3.96, 9.14, 1.16], [1.39, 10.44, 22.72], [4.0, 10.54, 22.74], [3.91, 13.04, 23.6], [1.41, 13.3, 23.68], [4.14, 15.54, 24.36], [0.13, 11.46, 24.47], [2.76, 8.32, 3.02], [0.07, 5.71, 3.66], [2.76, 3.21, 4.52], [0.08, 0.63, 5.44], [2.74, 6.57, 6.26], [0.05, 4.01, 7.04], [2.75, 1.45, 7.96], [0.06, 7.39, 8.85], [2.78, 4.87, 9.51], [-0.01, 2.22, 10.44], [2.64, 8.3, 11.43], [4.04, 1.56, 12.08], [2.45, 3.46, 13.3], [5.34, 6.35, 14.22], [2.6, 0.23, 15.24], [5.37, 2.8, 15.86], [2.67, 5.32, 16.82], [5.32, 7.93, 17.68], [2.69, 1.96, 18.55], [5.33, 4.5, 19.26], [2.6, 7.1, 20.2], [5.37, 1.12, 21.06], [2.62, 3.7, 21.83], [2.77, 16.83, 3.02], [0.08, 14.24, 3.66], [2.77, 11.73, 4.49], [0.07, 9.12, 5.46], [2.76, 15.1, 6.28], [0.09, 12.52, 7.0], [2.78, 9.96, 7.9], [0.03, 15.88, 8.76], [2.78, 13.36, 9.56], [0.12, 10.88, 10.31], [2.62, 16.65, 11.38], [4.07, 10.32, 14.4], [2.63, 11.92, 13.08], [5.35, 14.84, 14.2], [2.54, 8.62, 15.31], [5.42, 11.42, 16.06], [2.63, 13.83, 16.74], [5.27, 16.41, 17.71], [2.64, 10.48, 18.51], [5.32, 13.04, 19.31], [2.58, 15.59, 20.2], [5.36, 9.65, 21.04], [2.62, 12.21, 21.83], [1.42, 6.64, 2.03], [4.08, 6.67, 2.14], [4.09, 3.99, 2.64], [1.46, 4.0, 2.65], [1.4, 1.51, 3.7], [4.13, 1.51, 3.73], [1.38, 7.42, 4.59], [4.13, 7.44, 4.62], [1.41, 4.87, 5.36], [4.1, 4.88, 5.34], [4.08, 2.32, 6.24], [1.43, 2.33, 6.26], [4.1, 8.26, 7.1], [1.4, 8.25, 7.14], [4.11, 5.67, 7.88], [1.38, 5.69, 7.94], [1.38, 3.17, 8.85], [4.09, 3.18, 8.74], [1.37, 0.56, 9.63], [4.06, 0.62, 9.78], [3.96, 6.6, 10.46], [1.42, 6.45, 10.61], [1.62, 1.7, 11.96], [3.8, 3.8, 11.35], [1.41, 16.5, 13.38], [5.23, 5.56, 12.18], [1.42, 7.88, 13.39], [3.9, 1.94, 14.29], [1.06, 1.81, 14.32], [1.3, 4.55, 15.01], [3.94, 4.53, 14.92], [4.0, 7.01, 15.98], [1.22, 6.97, 16.01], [4.0, 1.11, 16.8], [1.29, 1.12, 16.88], [4.01, 3.64, 17.57], [1.34, 3.66, 17.68], [1.29, 6.21, 18.48], [3.97, 6.23, 18.5], [1.29, 0.27, 19.36], [3.98, 0.24, 19.4], [1.29, 2.84, 20.18], [4.02, 2.83, 20.2], [3.96, 5.37, 20.95], [1.26, 5.37, 21.0], [3.98, 7.96, 21.86], [1.32, 7.91, 22.08], [1.43, 15.16, 2.03], [4.08, 15.18, 2.15], [4.09, 12.5, 2.63], [1.46, 12.52, 2.64], [1.4, 10.01, 3.71], [4.13, 10.02, 3.72], [1.4, 15.94, 4.59], [4.13, 15.95, 4.63], [1.44, 13.4, 5.33], [4.1, 13.39, 5.35], [4.09, 10.84, 6.21], [1.44, 10.83, 6.2], [4.11, 16.8, 7.17], [1.41, 16.79, 7.12], [4.12, 14.23, 7.94], [1.4, 14.21, 7.91], [1.44, 11.68, 8.71], [4.13, 11.66, 8.78], [1.41, 9.11, 9.63], [4.04, 9.07, 9.68], [4.07, 15.05, 10.53], [1.4, 15.02, 10.45], [1.44, 12.53, 11.28], [4.16, 12.61, 11.41], [1.09, 10.04, 12.15], [6.18, 13.54, 12.44], [3.94, 16.55, 13.32], [3.94, 8.12, 13.54], [3.96, 10.17, 12.16], [1.57, 10.45, 14.45], [1.36, 13.06, 14.85], [3.97, 12.9, 14.85], [3.98, 15.53, 15.91], [1.28, 15.54, 15.96], [4.02, 9.66, 16.73], [1.24, 9.59, 16.88], [3.98, 12.18, 17.62], [1.3, 12.16, 17.57], [1.3, 14.73, 18.45], [3.93, 14.71, 18.47], [1.27, 8.78, 19.37], [3.98, 8.78, 19.35], [1.28, 11.35, 20.18], [3.99, 11.35, 20.18], [3.94, 13.88, 20.97], [1.26, 13.87, 20.99], [3.98, 16.46, 21.87], [1.31, 16.42, 22.08]], "top_of_the_easiest_route_A": [[2.83, 5.17, 0.98], [0.07, 2.16, 1.95], [5.24, 6.17, 22.59], [2.83, 0.36, 23.68], [1.24, 7.05, 24.38], [2.83, 13.69, 0.98], [0.07, 10.68, 1.95], [5.24, 14.68, 22.59], [2.83, 8.87, 23.68], [1.24, 15.56, 24.38], [1.49, 0.48, 1.1], [3.96, 0.62, 1.16], [1.39, 1.93, 22.72], [4.0, 2.03, 22.74], [3.91, 4.52, 23.6], [1.41, 4.79, 23.68], [4.14, 7.03, 24.36], [0.13, 2.95, 24.47], [1.49, 9.0, 1.1], [3.96, 9.14, 1.16], [1.39, 10.44, 22.72], [4.0, 10.54, 22.74], [3.91, 13.04, 23.6], [1.41, 13.3, 23.68], [4.14, 15.54, 24.36], [0.13, 11.46, 24.47], [2.79, 8.31, 3.02], [0.09, 5.71, 3.66], [2.8, 3.2, 4.52], [0.12, 0.6, 5.44], [2.79, 6.55, 6.26], [0.1, 3.99, 7.01], [2.82, 1.41, 7.94], [0.1, 7.35, 8.78], [2.82, 4.76, 9.55], [0.16, 2.39, 10.41], [2.66, 8.11, 11.43], [4.02, 1.47, 12.08], [2.54, 3.4, 13.29], [5.28, 6.24, 14.27], [2.48, 0.24, 15.22], [5.32, 2.77, 15.87], [2.6, 5.34, 16.76], [5.28, 7.9, 17.7], [2.63, 1.98, 18.51], [5.28, 4.5, 19.27], [2.56, 7.1, 20.18], [5.34, 1.13, 21.06], [2.61, 3.71, 21.84], [2.79, 16.82, 3.03], [0.1, 14.22, 3.66], [2.79, 11.71, 4.51], [0.12, 9.13, 5.45], [2.79, 15.06, 6.27], [0.13, 12.52, 7.04], [2.84, 9.95, 7.96], [0.06, 15.9, 8.79], [2.84, 13.34, 9.6], [0.19, 10.8, 10.38], [2.56, 16.61, 11.4], [4.95, 9.54, 12.51], [2.79, 12.13, 13.32], [5.21, 14.86, 14.36], [2.64, 8.79, 15.32], [5.29, 11.34, 15.98], [2.57, 13.85, 16.83], [5.24, 16.44, 17.7], [2.61, 10.5, 18.54], [5.3, 13.03, 19.28], [2.57, 15.62, 20.22], [5.34, 9.65, 21.04], [2.61, 12.22, 21.84], [1.44, 6.64, 2.03], [4.1, 6.65, 2.14], [4.1, 3.99, 2.64], [1.48, 3.99, 2.64], [1.42, 1.5, 3.7], [4.16, 1.49, 3.73], [1.42, 7.41, 4.59], [4.16, 7.42, 4.62], [1.45, 4.86, 5.32], [4.15, 4.86, 5.34], [4.14, 2.31, 6.23], [1.48, 2.3, 6.23], [4.14, 8.25, 7.12], [1.46, 8.26, 7.13], [4.16, 5.66, 7.92], [1.44, 5.64, 7.87], [1.45, 3.12, 8.72], [4.19, 3.11, 8.75], [1.42, 0.57, 9.61], [4.1, 0.55, 9.79], [4.08, 6.54, 10.47], [1.56, 6.48, 10.29], [3.97, 3.73, 11.38], [1.68, 1.68, 11.91], [5.34, 5.47, 12.22], [3.74, 7.89, 13.47], [0.54, 6.66, 12.34], [3.9, 1.89, 14.31], [1.1, 1.87, 14.28], [1.24, 4.57, 14.91], [3.89, 4.49, 14.93], [3.94, 7.04, 15.95], [1.25, 7.1, 15.94], [3.93, 1.1, 16.79], [1.21, 1.12, 16.88], [3.96, 3.66, 17.55], [1.27, 3.67, 17.6], [1.25, 6.23, 18.44], [3.92, 6.21, 18.48], [1.26, 0.27, 19.36], [3.95, 0.27, 19.39], [1.27, 2.85, 20.18], [3.98, 2.82, 20.19], [3.93, 5.38, 20.96], [1.25, 5.37, 20.99], [3.96, 7.95, 21.86], [1.3, 7.91, 22.08], [1.44, 15.16, 2.04], [4.1, 15.17, 2.14], [4.1, 12.5, 2.64], [1.48, 12.5, 2.64], [1.42, 10.01, 3.7], [4.16, 10.01, 3.72], [1.42, 15.92, 4.59], [4.16, 15.95, 4.63], [1.46, 13.38, 5.34], [4.13, 13.38, 5.34], [4.13, 10.82, 6.23], [1.49, 10.82, 6.23], [4.15, 16.76, 7.13], [1.44, 16.76, 7.12], [4.15, 14.19, 7.93], [1.46, 14.21, 7.95], [1.48, 11.65, 8.76], [4.17, 11.66, 8.78], [1.5, 9.07, 9.64], [4.14, 9.13, 9.87], [4.15, 15.07, 10.62], [1.42, 14.95, 10.48], [1.57, 12.38, 11.38], [4.15, 12.55, 11.46], [0.9, 9.52, 12.18], [6.75, 12.73, 11.42], [3.81, 16.51, 13.37], [1.17, 16.47, 13.34], [3.93, 10.43, 14.3], [1.42, 10.48, 14.27], [1.32, 13.03, 14.94], [3.95, 13.07, 15.03], [3.88, 15.59, 15.98], [1.21, 15.53, 15.97], [3.98, 9.64, 16.87], [1.23, 9.6, 16.86], [3.94, 12.19, 17.62], [1.24, 12.15, 17.58], [1.25, 14.73, 18.5], [3.91, 14.73, 18.5], [1.24, 8.79, 19.36], [3.95, 8.78, 19.38], [1.25, 11.36, 20.19], [3.98, 11.35, 20.19], [3.94, 13.89, 20.97], [1.24, 13.87, 20.98], [3.97, 16.46, 21.88], [1.3, 16.43, 22.09]]}, "run_times": ["search for forms and paths on the learned potential PET-MAD, 2 runs (167 atoms): 3,936 to 8,940 s each on 16 vCPUs (AMD EPYC, Intel Xeon).", "r²SCAN relaxations of forms, paths and saddles in the DFT code, 36 runs (95 to 167 atoms): 216 to 2,774 s each on 8 vCPUs (AMD EPYC, Intel Xeon).", "search for forms and paths on the learned potential PET-MAD, 9 runs (95 to 167 atoms): 4 to 536 s each on 8 vCPUs (AMD EPYC, Intel Xeon).", "r²SCAN single point, with a search for lower electronic states, in the DFT code (167 atoms): 39 s on one H100.", "r²SCAN single point, with a search for lower electronic states, in the DFT code, 22 runs (167 to 168 atoms): 29 to 73 s each on one H200.", "PBEsol stresses of the perfect crystal, for its lattice, in the DFT code (3 atoms): 6 s on 16 vCPUs (AMD EPYC).", "PBEsol single point, with a search for lower electronic states, in the DFT code (167 atoms): 22 s on one H100.", "PBEsol single point, with a search for lower electronic states, in the DFT code, 5 runs (167 to 168 atoms): 20 to 24 s each on one H200.", "RPBE stresses of the perfect crystal, for its lattice, in the DFT code (3 atoms): 6 s on 16 vCPUs (AMD EPYC).", "RPBE single point, with a search for lower electronic states, in the DFT code (167 atoms): 21 s on one H100.", "RPBE single point, with a search for lower electronic states, in the DFT code, 5 runs (167 to 168 atoms): 18 to 24 s each on one H200.", "r²SCAN single point, with a search for lower electronic states, in the DFT code, 10 runs (95 to 96 atoms): 284 to 520 s each on 8 vCPUs (AMD EPYC, Intel Xeon).", "PBEsol single point, with a search for lower electronic states, in the DFT code, 3 runs (95 to 96 atoms): 158 to 212 s each on 8 vCPUs (AMD EPYC).", "RPBE single point, with a search for lower electronic states, in the DFT code, 3 runs (95 to 96 atoms): 197 to 266 s each on 8 vCPUs (AMD EPYC)."]}